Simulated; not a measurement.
{"reaction": "NbF5 + SiH2 → Nb(SiH2F)F4", "what": "Insertion in the gas: SiH2 inserts into the Nb–F bond.", "about": "One reaction of two uncharged molecules in the gas. The first is a precursor for atomic layer or chemical vapour deposition, a fragment of one or the product of its earlier exchanges, and the other a co-reactant, etchant, by-product or radical that it may meet. Such reactions run where doses overlap, and are only analogues of those on a surface. The reaction was listed by rule, so the same pair may react faster in another way, and its molecules may never have been made. Each is taken as a monomer, though some, such as BH3 and many of Al's, dimerise. Formulas show which atoms are joined, and no multiple bonds.", "method": {"program": "PySCF 2.15.1, in Gaussian basis sets with density fitting. Elements beyond Kr have scalar-relativistic core potentials, and lighter ones no relativity.", "search": "The learned potential OrbMol-v2 searched each molecule's shapes, conformers and spins. It sought the path from random guesses with the bonds half made, and by drawing the free molecules together, and followed each saddle down on both sides. Isomers of one complex are taken to interconvert freely.", "structures": "The lowest few forms of each molecule and the lowest path's saddles were relaxed in ωB97X-D3(BJ), in def2-TZVP with def2-SVP on C and H. So were that path's intermediates, and the reactants' complex and the deepest one where the potential binds them by over 34 kJ/mol, in one whole spin. That functional also gave the harmonic vibrations (by finite differences), the dipoles, the Mayer bond orders and the Hirshfeld charges, whose free atoms are spherical, spin-restricted Hartree–Fock ones.", "energies": "Single points on those structures in def2-TZVPD, with no counterpoise correction. ωB97M-V is the main method, and each molecule has the spin that is lowest in it. Open shells are unrestricted, and so is a singlet saddle, pair's complex or molecule with a partly filled d shell, where ωB97X-D3(BJ) finds that lower. Those states were tested for stability only in that functional, from which the others start. The d⁰ molecules of Cr, Ru and Os were tested too, unless a doubt says otherwise, but are taken as open shells only where all four functionals prefer that by 8 kJ/mol or more, since exact exchange favours it. Other singlet molecules are restricted and untested. r²SCAN has no exact exchange, and usually puts barriers too low. Spin–orbit coupling is left out, but for the levels of free O, OH and halogen atoms, which are from separate first-order PBE0 runs in our DFT code.", "CCSD(T)": "On restricted Hartree–Fock orbitals with a frozen core, in def2-TZVPP, plus MP2's change on going to def2-QZVPP. It isn't extrapolated to a complete basis. Transition metals' outer s and p shells, and the d shells of Ga to Br and In to I, are correlated in these valence bases with no counterpoise correction, which overbinds their saddles and complexes (by up to 26 kJ/mol, or 39%, in a few tests in MP2).", "thermal_terms": "Ideal gases at 1 bar, of rigid rotors with unscaled harmonic vibrations, each in one conformer. The entropy of modes under about 100 cm⁻¹ is damped by Grimme's formula. All the methods share these terms.", "rates": "Transition-state theory from the free reactants over each saddle, with Eckart's tunnelling. That is in series with their meeting, as hard spheres 5 Å across, and with the products' parting, by detailed balance with such a meeting (or for a single product, with its falling apart at kT/h). They're forward rates, in the limit of high pressure, with any complex in a steady state. An error of 10 kJ/mol changes one eightfold at 300 °C. The shared entropies' error can be tenfold too, and isn't in the spread."}, "known_errors": ["Against measurements on small molecules, ωB97M-V missed three of our five marks. Its reaction enthalpies are off by 7 kJ/mol on average (8%) in 27 cases with no transition metal, which passed, and by 20 (24%) in 14 with one, which missed. Its 16 rates of abstraction are off threefold on average, which passed. Its 12 other rates are off twentyfold, and their changes between like cases by 106%, which missed. The worst are its only two of transition metals: Ti(NMe2)4 with NH3 is ten million times too slow, for no known reason, and Fe(CO)4 with H2, which changes spin, 20,000 times too fast. Its 20 activation energies are off by 7 kJ/mol (42%), which missed. In that order CCSD(T), which lacks that Ti case, is off by 6%, 16%, elevenfold, eightfold and 21%. Four more cases have no calculated rate. Nearly all the rates are of silanes and germanes, and none is of Mo, W, Ru, Rh or Ir, nor of an exchange between centres, a silylation, an addition to an oxo or a transfer of O.", "In 47 random cases with a rate, most of them small, a separate search from other random starts gave one over ten times higher in 1 (2%), by 300,000 times, and over ten times lower in 2.", "DFT refines only the potential's lowest saddle for a stage, unless that fails. "], "molecules": {"NbF5": {"spin": "singlet", "reacting_bonds": ["Nb–F 1.87 Å, order 0.93"], "charges_e": ["Nb +1.16"], "dipole_D": 0.01, "symmetry_number": 6}, "SiH2": {"spin": "singlet", "dipole_D": 0.27, "symmetry_number": 2}, "Nb(SiH2F)F4": {"spin": "singlet", "reacting_bonds": ["Nb–Si 2.60 Å, order 0.96", "Si–F 1.60 Å, order 1.09"], "charges_e": ["Nb +0.96", "Si +0.28"], "dipole_D": 0.99, "symmetry_number": 1}}, "the_parted_bond_in_the_product": "Nb–F 3.57 Å, order 0.00", "reaction_enthalpy_at_298_K_kJ_mol": {"ωB97M-V": -186.2, "PW6B95-D3(BJ)": -199.4, "PBE0-D3(BJ)": -204.2, "r²SCAN-D4": -201.5, "CCSD(T)": -189.1, "range": "18.0 kJ/mol, 9% of their mean size", "signs": "agree"}, "of_which_zero_point_kJ_mol": 16.1, "reaction_entropy_at_298_K_J_mol_K": -138.5, "ωB97M-V_reaction_free_energy_at_1_bar_kJ_mol": {"100 °C": -134.1, "200 °C": -119.7, "300 °C": -105.4, "400 °C": -91.2}, "paths": [{"whole_spin": "singlet", "tries": 64, "path": "The lowest found. A lower one may exist.", "stages": [{"no_barrier": "On the potential the free reactants can fall together into the product with no barrier. ωB97X-D3(BJ) single points at 25 places on that approach, from +0 to -224 kJ/mol over those molecules in their lowest spins, show none over 4 kJ/mol, though one between two of them wouldn't show, and that functional and basis tend to bind more than ωB97M-V does."}]}], "rates": {"no_saddle": "The methods enter only by the reaction's free energy, so their agreement says nothing of the rate's error.", "°C": [100, 200, 300, 400], "log10_rate_constant_cm3_per_molecule_and_s": {"hard spheres": [-9.4, -9.3, -9.3, -9.2]}, "ωB97M-V_log10_chance_per_collision": [0.0, 0.0, 0.0, 0.0], "ωB97M-V_limited_at_300_°C_by": "the reactants' meeting, so this is only a ceiling, and the need to line up can make the real rate far lower"}, "doubts": ["A single product has to lose its energy in collisions, so at a reactor's low pressure the rate can be far lower, or the product may fall apart in another way."], "run_times": ["search over shapes, conformers and spins, with the learned potential OrbMol-v2, 3 runs (3 to 9 atoms): 13 to 33 s each on 4 vCPUs (AMD EPYC, Intel Xeon).", "ωB97X-D3(BJ) relaxations and vibrations, and single points in four functionals, in PySCF, 2 runs (6 to 9 atoms): 133 to 435 s each on 8 vCPUs (AMD EPYC).", "ωB97X-D3(BJ) relaxations and vibrations, and single points in four functionals, in PySCF (3 atoms): 13 s on 4 vCPUs (AMD EPYC).", "search for a reaction's path, with the learned potential OrbMol-v2 (9 atoms): 144 s on 16 vCPUs (AMD EPYC).", "ωB97X-D3(BJ) single points along a path, in PySCF (9 atoms): 222 s on 8 vCPUs (AMD EPYC).", "CCSD(T) in a triple-zeta basis, and MP2 in that and a quadruple-zeta one, in PySCF (6 atoms): 463 s on 8 vCPUs (AMD EPYC).", "CCSD(T) in a triple-zeta basis, and MP2 in that and a quadruple-zeta one, in PySCF (3 atoms): 7 s on 4 vCPUs (AMD EPYC).", "CCSD(T) in a triple-zeta basis, and MP2 in that and a quadruple-zeta one, in PySCF (9 atoms): 1,230 s on 16 vCPUs (AMD EPYC)."]}